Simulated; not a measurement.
{"material": "P2₁/m ZrS₃(001) on F-43m HoNiSb(110)", "family": "junctions of semiconductors and insulators", "design": {"substrate": "HoNiSb", "film": "ZrS3", "fit": 1}, "method": "One abrupt interface between two stoichiometric slabs in vacuum, at 0 K, with the film strained to the substrate. Each crystal was relaxed beforehand in r²SCAN+rVV10 in VASP. The learned potential PET-MAD ranked its faces and endings, and with D3 chose the arrangement, and but for a ferromagnet set the film's thinning and inner displacements and each slab's far face, which DFT holds as they are. r²SCAN+rVV10 in our DFT code (PAW, 480 eV, dipole correction) relaxed up to 6 Å on each side of the interface, and the same atoms of each slab alone, for up to three pairs of endings. The values are those of the pair with the highest work of separation less what its two cuts cost in the potential. Band edges are those of the unstrained bulk crystals in HSE06, plus any spin–orbit shift from r²SCAN in VASP, lined up by the atoms' potentials in each slab's middle, and followed to the interface along any field there.", "check_against_measurements": {"summary": "The valence offsets were compared with published measurements on 103 pairs, whatever face was measured, and the conduction offsets on 40, many of them derived from measured gaps. They were 0.91 and 0.93 eV off (root mean square). Half of the valence offsets were within 0.38 eV, but 19 missed by over 1 eV, and the worst by 3.9 eV. Sorted afterwards, those with a face that is said to be made neutral by a partly filled plane, or with a warning of a field, did no better than predicting no change, and those with a gap of over 6 eV were about 1.2 eV off. The work and the dipole are unchecked. About a fifth of the library was added after this comparison: most of its magnets, ordered alloys and semimetals, every crystal of over 24 atoms, and those with Pr, Nd or a noble gas.", "properties": {"valence offset": {"bar": "missed, with a mean error in a change of 0.92 eV, against a bar of 0.35 and 1.76 for predicting no change", "least_change_taken_as_resolved": "0.95 eV"}, "conduction offset": {"bar": "missed, with a mean error in a change of 0.70 eV, against a bar of 0.35 and 1.42 for predicting no change", "least_change_taken_as_resolved": "0.95 eV"}}}, "known_limit": "Where our DFT code holds a lanthanide's 4f shell in the core, it uses pslibrary's PAW files with an added f projector. That projector was set by agreement with VASP, so a repeat in VASP isn't wholly independent.", "warnings": ["The 4f electrons of Ho are held in the core, as for a trivalent atom.", "Nothing tests whether the two crystals would react, or whether this interface could be grown. Other faces, endings or oxygen contents can give very different values."], "substrate": {"formula": "HoNiSb", "space_group": "F-43m", "lattice_lengths_A": [6.273, 6.273, 6.273], "face": "(110)", "cells_in_the_ending": 1, "outer_planes_before_relaxing": "HoNiSb, HoNiSb at 2.2 Å", "hse06_gap_eV": 0.41, "spin_orbit_coupling_included": true, "bare_ionisation_energy_eV": 3.89, "bare_electron_affinity_eV": 3.47}, "film": {"formula": "ZrS3", "space_group": "P2_1/m", "lattice_lengths_A": [5.143, 3.637, 9.022], "face": "(001)", "cells_in_the_ending": 1, "outer_planes_before_relaxing": "S₂, Zr at 1.6 Å, S at 2.5 Å", "hse06_gap_eV": 1.97, "spin_orbit_coupling_included": true, "bare_ionisation_energy_eV": 6.59, "bare_electron_affinity_eV": 4.62}, "fit": "3 cells of ZrS₃(001) on 2 of HoNiSb(110), with [1-10] along [001], in 55.6 Å² and 132 atoms; the film is strained by −0.4% and −0.4% in the plane and +0.5% along its normal", "values": {"valence_offset_eV": -1.43, "conduction_offset_eV": 0.12, "work_of_separation_J_per_m2": 1.33, "shortest_distance_across_A": 2.23, "interface_dipole_eV": 1.27, "alignment": "between types I and II, as the two conduction edges are nearly level"}, "standard_errors": {}, "definitions": {"valence_offset_eV": "The film's valence edge less the substrate's.", "conduction_offset_eV": "The film's conduction edge less the substrate's.", "work_of_separation_J_per_m2": "The energy to part the interface into two relaxed slabs, with the film still strained.", "shortest_distance_across_A": "The shortest distance between an atom of the substrate and one of the film.", "interface_dipole_eV": "How far joining raises the film's levels against the substrate's, from where a common vacuum level puts them."}, "search": ["the learned potential PET-MAD, with D3's dispersion, relaxed 32 placings, and has a work of separation of 1.32 J/m² for this one", "HoNiSb ends, before relaxing and in one cell of its face, in HoNiSb, HoNiSb at 2.2 Å", "ZrS₃ ends, before relaxing and in one cell of its face, in S₂, Zr at 1.6 Å, S at 2.5 Å", "the potential has no spin, and was given Y in place of Ho"], "other_endings": [], "bonding": "shortest distance across 2.23 Å (S–Ni, the film's atom first); contacts within 1.17 times their covalent radii and 0.7 Å of both atoms' shortest: S–Ni 3.6 per nm² at 2.23–2.30 Å, S–Sb 3.6 per nm² at 2.66–2.72 Å, S–Ho 7.2 per nm² at 2.67–2.90 Å", "structure": {"cell_A": [[0.0, 6.273, 0.0], [-8.871, 0.0, 0.0], [0.0, 0.0, 60.48]], "symbols": "Ho Ni Sb Ho Ni Sb Ho Ni Sb Ho Ni Sb Ho Ni Sb Ho Ni Sb Ho Ni Sb Ho Ni Sb Ho Ni Sb Ho Ni Sb Ho Ni Sb Ho Ni Sb Ho Ni Sb Ho Ni Sb Ho Ni Sb Ho Ni Sb Ho Ni Sb Ho Ni Sb Ho Ni Sb Ho Ni Sb S S Zr S S Zr S S S S Zr S S Zr S S S S Zr S S Zr S S S S Zr S S Zr S S S S Zr S S Zr S S S S Zr S S Zr S S S S Zr S S Zr S S S S Zr S S Zr S S S S Zr S S Zr S S", "substrate_atoms": 60, "positions_from_the_learned_potential_A": [[-2.22, 3.19, 7.12], [-4.44, 1.5, 7.31], [-2.22, 0.06, 7.06], [-4.44, 6.27, 9.38], [-2.22, 4.68, 9.38], [-4.44, 3.15, 9.36], [-2.22, 3.14, 11.62], [-4.44, 1.57, 11.62], [-2.22, 0.0, 11.62], [-4.44, 0.0, 13.84], [-2.22, 4.7, 13.84], [-4.44, 3.14, 13.84], [-2.22, 3.14, 16.05], [-4.44, 1.57, 16.05], [-2.22, 0.0, 16.05], [-4.44, 0.0, 18.27], [-2.22, 4.7, 18.27], [-4.44, 3.14, 18.27], [-2.22, 3.14, 20.49], [-4.44, 1.57, 20.49], [-2.22, 0.0, 20.49], [-4.43, 6.27, 22.74], [-2.21, 4.71, 22.7], [-4.44, 3.12, 22.7], [-2.24, 3.13, 24.89], [-4.43, 1.53, 24.99], [-2.21, 0.01, 25.03], [-4.45, 0.1, 27.36], [-2.22, 4.71, 27.14], [-4.43, 3.3, 27.01], [-6.66, 3.19, 7.12], [-0.0, 1.5, 7.31], [-6.65, 0.06, 7.06], [-8.87, 6.27, 9.38], [-6.65, 4.68, 9.38], [-0.0, 3.15, 9.36], [-6.65, 3.14, 11.62], [0.0, 1.57, 11.62], [-6.65, 0.0, 11.62], [-8.87, 0.0, 13.84], [-6.65, 4.7, 13.84], [0.0, 3.14, 13.84], [-6.65, 3.14, 16.05], [0.0, 1.57, 16.05], [-6.65, 0.0, 16.05], [0.0, 0.0, 18.27], [-6.65, 4.7, 18.27], [-8.87, 3.14, 18.27], [-6.65, 3.14, 20.49], [-8.87, 1.57, 20.49], [-6.65, 0.0, 20.49], [-0.0, 0.0, 22.74], [-6.65, 4.72, 22.7], [-0.0, 3.13, 22.71], [-6.64, 3.12, 24.89], [-8.87, 1.57, 25.0], [-6.65, 0.01, 25.0], [-8.84, 0.18, 27.37], [-6.66, 4.7, 27.1], [-0.01, 3.36, 26.97], [-5.39, 4.39, 53.42], [-7.16, 1.89, 53.4], [-0.36, 2.09, 51.83], [-7.76, 4.18, 50.92], [-7.75, 1.05, 49.96], [-6.27, 3.14, 49.05], [-8.36, 3.33, 47.49], [-7.16, 5.02, 47.46], [-7.68, 1.16, 44.43], [-6.48, 2.85, 44.4], [-8.56, 3.04, 42.84], [-7.08, 5.13, 41.94], [-7.09, 1.99, 40.96], [-5.6, 4.09, 40.06], [-7.69, 4.28, 38.5], [-0.58, 1.78, 38.47], [-7.01, 2.11, 35.44], [-5.81, 3.79, 35.42], [-7.89, 3.99, 33.85], [-0.53, 1.89, 32.9], [-6.44, 2.97, 31.99], [-7.95, 0.84, 31.06], [-6.91, 5.29, 29.23], [-8.66, 2.83, 29.59], [-8.35, 0.21, 53.42], [-1.25, 3.98, 53.4], [-3.32, 4.18, 51.83], [-1.84, 6.27, 50.92], [-1.84, 3.14, 49.96], [-0.36, 5.23, 49.05], [-2.44, 5.42, 47.49], [-1.25, 0.83, 47.46], [-1.77, 3.26, 44.43], [-0.57, 4.94, 44.4], [-2.65, 5.13, 42.84], [-1.17, 0.95, 41.94], [-1.17, 4.09, 40.96], [-8.56, 6.18, 40.06], [-1.77, 0.1, 38.5], [-3.54, 3.87, 38.47], [-1.1, 4.2, 35.44], [-8.77, 5.88, 35.42], [-1.98, 6.08, 33.85], [-3.43, 4.0, 32.9], [-0.49, 5.01, 31.95], [-1.99, 2.94, 31.01], [-1.39, 0.77, 29.55], [-2.59, 5.24, 29.31], [-2.44, 2.3, 53.42], [-4.2, 6.08, 53.4], [-6.28, 0.0, 51.83], [-4.8, 2.09, 50.92], [-4.8, 5.23, 49.96], [-3.32, 1.05, 49.05], [-5.4, 1.24, 47.49], [-4.21, 2.93, 47.46], [-4.72, 5.35, 44.43], [-3.53, 0.75, 44.4], [-5.61, 0.95, 42.84], [-4.13, 3.04, 41.94], [-4.13, 6.18, 40.96], [-2.65, 2.0, 40.06], [-4.73, 2.19, 38.5], [-6.49, 5.96, 38.47], [-4.05, 0.02, 35.44], [-2.85, 1.7, 35.42], [-4.94, 1.9, 33.85], [-6.42, 6.08, 32.88], [-3.45, 0.85, 32.0], [-4.89, 5.07, 31.06], [-4.23, 2.93, 29.74], [-5.71, 0.9, 29.61]], "relaxed_positions_A": [[-2.22, 3.19, 7.12], [-4.44, 1.5, 7.31], [-2.22, 0.06, 7.06], [-4.44, 6.27, 9.38], [-2.22, 4.68, 9.38], [-4.44, 3.15, 9.36], [-2.22, 3.14, 11.62], [-4.44, 1.57, 11.62], [-2.22, 0.0, 11.62], [-4.44, 0.0, 13.84], [-2.22, 4.7, 13.84], [-4.44, 3.14, 13.84], [-2.22, 3.14, 16.05], [-4.44, 1.57, 16.05], [-2.22, 0.0, 16.05], [-4.44, 0.0, 18.27], [-2.22, 4.7, 18.27], [-4.44, 3.14, 18.27], [-2.22, 3.14, 20.49], [-4.44, 1.57, 20.49], [-2.22, 0.0, 20.49], [-4.43, 6.27, 22.72], [-2.21, 4.71, 22.7], [-4.43, 3.13, 22.68], [-2.24, 3.11, 24.88], [-4.43, 1.53, 24.95], [-2.21, 0.0, 25.0], [-4.45, 0.04, 27.33], [-2.2, 4.71, 27.07], [-4.45, 3.26, 26.95], [-6.66, 3.19, 7.12], [-0.0, 1.5, 7.31], [-6.65, 0.06, 7.06], [-8.87, 6.27, 9.38], [-6.65, 4.68, 9.38], [-0.0, 3.15, 9.36], [-6.65, 3.14, 11.62], [0.0, 1.57, 11.62], [-6.65, 0.0, 11.62], [-8.87, 0.0, 13.84], [-6.65, 4.7, 13.84], [0.0, 3.14, 13.84], [-6.65, 3.14, 16.05], [0.0, 1.57, 16.05], [-6.65, 0.0, 16.05], [0.0, 0.0, 18.27], [-6.65, 4.7, 18.27], [-8.87, 3.14, 18.27], [-6.65, 3.14, 20.49], [-8.87, 1.57, 20.49], [-6.65, 0.0, 20.49], [-0.0, 0.01, 22.73], [-6.65, 4.72, 22.69], [-0.0, 3.14, 22.69], [-6.65, 3.09, 24.84], [-8.87, 1.57, 24.98], [-6.64, -0.0, 24.97], [-8.83, 0.13, 27.34], [-6.65, 4.68, 27.01], [-0.01, 3.36, 26.92], [-5.4, 4.41, 53.34], [-7.17, 1.92, 53.33], [-0.37, 2.12, 51.76], [-7.76, 4.21, 50.84], [-7.76, 1.07, 49.89], [-6.28, 3.16, 48.97], [-8.36, 3.36, 47.41], [-7.17, 5.04, 47.39], [-7.69, 1.19, 44.35], [-6.49, 2.87, 44.33], [-8.57, 3.07, 42.76], [-7.09, 5.16, 41.86], [-7.09, 2.02, 40.89], [-5.61, 4.11, 39.98], [-7.69, 4.31, 38.42], [-0.59, 1.81, 38.4], [-7.02, 2.14, 35.36], [-5.82, 3.82, 35.34], [-7.9, 4.01, 33.77], [-0.53, 1.92, 32.85], [-6.44, 2.99, 31.91], [-7.96, 0.87, 31.0], [-6.91, 5.31, 29.14], [-8.68, 2.84, 29.51], [-8.36, 0.23, 53.34], [-1.25, 4.01, 53.33], [-3.33, 4.21, 51.76], [-1.85, 6.3, 50.84], [-1.85, 3.16, 49.89], [-0.37, 5.25, 48.97], [-2.45, 5.45, 47.41], [-1.26, 0.86, 47.39], [-1.77, 3.28, 44.35], [-0.57, 4.96, 44.33], [-2.66, 5.16, 42.76], [-1.18, 0.98, 41.86], [-1.18, 4.11, 40.89], [-8.57, 6.2, 39.98], [-1.78, 0.12, 38.42], [-3.54, 3.9, 38.4], [-1.1, 4.23, 35.36], [-8.78, 5.91, 35.34], [-1.99, 6.1, 33.77], [-3.45, 4.03, 32.86], [-0.5, 5.04, 31.88], [-2.01, 2.98, 30.93], [-1.4, 0.8, 29.48], [-2.6, 5.22, 29.27], [-2.44, 2.32, 53.34], [-4.21, 6.1, 53.33], [-6.28, 0.03, 51.76], [-4.8, 2.12, 50.84], [-4.8, 5.25, 49.89], [-3.32, 1.07, 48.97], [-5.41, 1.27, 47.41], [-4.21, 2.95, 47.39], [-4.73, 5.37, 44.35], [-3.53, 0.78, 44.33], [-5.61, 0.97, 42.76], [-4.13, 3.07, 41.86], [-4.14, 6.2, 40.89], [-2.65, 2.02, 39.98], [-4.74, 2.22, 38.42], [-6.5, 5.99, 38.4], [-4.06, 0.05, 35.36], [-2.86, 1.73, 35.34], [-4.94, 1.92, 33.77], [-6.42, 6.1, 32.83], [-3.46, 0.87, 31.92], [-4.87, 5.07, 30.96], [-4.21, 2.96, 29.64], [-5.74, 0.91, 29.52]], "largest_force_eV_per_A": 0.035}, "run_times": ["structure search with the learned potential PET-MAD and D3 (132 atoms): 207 s on 16 vCPUs (Intel Xeon).", "r²SCAN+rVV10 potentials and edges of a bulk crystal in our DFT code, 2 runs (3 to 8 atoms): 6 to 8 s each on 16 vCPUs (AMD EPYC).", "HSE06 band edges of a bulk crystal in our DFT code (3 atoms): 23 s on 16 vCPUs (AMD EPYC).", "HSE06 band edges of a bulk crystal in our DFT code (8 atoms): 9 s on 16 vCPUs (AMD EPYC).", "r²SCAN+rVV10 relaxation of a slab in our DFT code, 3 runs (60 to 132 atoms): 50 to 576 s each on 16 vCPUs (AMD EPYC, Intel Xeon).", "r²SCAN+rVV10 single point of a slab in our DFT code, 3 runs (60 to 132 atoms): 38 to 392 s each on 16 vCPUs (AMD EPYC)."]}